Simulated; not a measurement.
{"material": "I4₁/amd TiO₂(101) on P-3m1 La₂O₃(0001)", "family": "junctions of semiconductors and insulators", "design": {"substrate": "La2O3", "film": "TiO2 I4_1/amd", "fit": 1}, "method": "One abrupt interface between two stoichiometric slabs in vacuum, at 0 K, with the film strained to the substrate. Indices are on the axes of each space group's standard setting. Each crystal was relaxed beforehand in r²SCAN+rVV10 in VASP. The learned potential PET-MAD ranked its faces and endings, and with D3 chose the arrangement, and but for magnetic metals and some other magnets set the film's thinning and inner displacements and each slab's far face, which DFT holds as they are. r²SCAN+rVV10 in our DFT code (PAW, 480 eV, dipole correction) relaxed up to 6 Å on each side of the interface, and the same atoms of each slab alone, for up to three pairs of endings. The values are those of the pair with the highest work of separation less the cost of its two cuts, which is the potential's less what the bare slabs gain in DFT. Band edges are those of the unstrained bulk crystals in HSE06, plus any spin–orbit shift from r²SCAN in VASP, lined up by the atoms' potentials in each slab's middle, and followed to the interface along any field there.", "check_against_measurements": {"summary": "The valence offsets were compared with published measurements on 103 pairs, whatever face was measured, and the conduction offsets on 40, many of them derived from measured gaps. They were 0.91 and 0.93 eV off (root mean square). Half of the valence offsets were within 0.38 eV, but 19 missed by over 1 eV, and the worst by 3.9 eV. Sorted afterwards, those with a face that is said to be made neutral by a partly filled plane, or with a warning of a field, did no better than predicting no change, and those with a gap of over 6 eV were about 1.2 eV off. The work and the dipole are unchecked. About a fifth of the library was added after this comparison: most of its magnets, ordered alloys and semimetals, every crystal of over 24 atoms, and those with Pr, Nd or a noble gas.", "properties": {"valence offset": {"bar": "missed, with a mean error in a change of 0.92 eV, against a bar of 0.35 and 1.76 for predicting no change", "least_change_taken_as_resolved": "0.95 eV"}, "conduction offset": {"bar": "missed, with a mean error in a change of 0.70 eV, against a bar of 0.35 and 1.42 for predicting no change", "least_change_taken_as_resolved": "0.95 eV"}}}, "known_limit": "Our DFT code often warns that a k-mesh, which is shifted off Γ, lacks the crystal's symmetry. For 107 bulk crystals with that warning, the HSE06 gaps were within 0.1 eV of VASP's. Its effect on the slabs is untested.", "warnings": ["Nothing tests how far the two crystals would react in time, or whether this interface could be grown. Other faces, endings or oxygen contents can give very different values."], "caution": "Some of these results are doubtful; see the notes after them.", "substrate": {"formula": "La2O3", "space_group": "P-3m1", "lattice_lengths_A": [3.924, 3.924, 6.077], "face": "(0001)", "cells_in_the_ending": 1, "outer_planes_before_relaxing": "O, La at 0.7 Å, O at 2.1 Å", "on_the_relaxed_bare_face": "each element's outermost atom lies at a depth of 0.0 Å for O and 0.6 Å for La", "hse06_gap_eV": 5.27, "r2scan_rvv10_gap_without_spin_orbit_coupling_eV": 4.18, "spin_orbit_coupling_included": true, "bare_ionisation_energy_eV": 6.37, "bare_electron_affinity_eV": 1.09}, "film": {"formula": "TiO2", "space_group": "I4_1/amd", "lattice_lengths_A": [3.785, 3.785, 9.516], "face": "(101)", "cells_in_the_ending": 1, "outer_planes_before_relaxing": "O, TiO at 0.8 Å, TiO at 1.5 Å, O at 2.3 Å", "on_the_relaxed_bare_face": "each element's outermost atom lies at a depth of 0.0 Å for O and 0.9 Å for Ti", "note": "The lattice lengths are the unstrained crystal's, and the bare levels the strained film's.", "hse06_gap_eV": 3.59, "r2scan_rvv10_gap_without_spin_orbit_coupling_eV": 2.48, "spin_orbit_coupling_included": false, "bare_ionisation_energy_eV": 8.62, "bare_electron_affinity_eV": 5.03}, "fit": "4 cells of TiO₂(101) on 6 of La₂O₃(0001), with [010] along [11-20], in 80.0 Å² and 234 atoms; the film is strained by +3.7% and −0.4% in the plane and −1.0% along its normal", "values": {"valence_offset_eV": -0.59, "conduction_offset_eV": -2.27, "work_of_separation_J_per_m2": 1.71, "shortest_distance_across_A": 1.82, "interface_dipole_eV": 1.66, "alignment": "staggered (type II), with the lower conduction edge in TiO₂ and the higher valence edge in La₂O₃"}, "standard_errors": {}, "definitions": {"valence_offset_eV": "The film's valence edge less the substrate's.", "conduction_offset_eV": "The film's conduction edge less the substrate's.", "work_of_separation_J_per_m2": "The energy to part the interface into two relaxed slabs, with the film still strained.", "shortest_distance_across_A": "The shortest distance between an atom of the substrate and one of the film.", "interface_dipole_eV": "How far joining raises the film's levels against the substrate's, from where a common vacuum level puts them."}, "search": ["the learned potential PET-MAD, with D3's dispersion, relaxed 32 placings, and has a work of separation of 1.91 J/m² for this one", "La₂O₃ ends, before relaxing and in one cell of its face, in O, La at 0.7 Å, O at 2.1 Å", "TiO₂ ends, before relaxing and in one cell of its face, in O, TiO at 0.8 Å, TiO at 1.5 Å, O at 2.3 Å"], "other_endings": [], "bonding": "shortest distance across 1.82 Å (Ti–O, the film's atom first); contacts within 1.17 times their covalent radii and 0.7 Å of both atoms' shortest: Ti–O 5.0 per nm² at 1.82–1.89 Å, O–La 15.0 per nm² at 2.51–3.06 Å", "structure": {"cell_A": [[3.924, 0.0, 0.0], [0.0, 20.39, 0.0], [0.0, 0.0, 51.2]], "symbols": "O La O La O O La O La O O La O La O O La O La O O La O La O O La O La O O La O La O O La O La O O La O La O O La O La O O La O La O O La O La O O La O La O O La O La O O La O La O O La O La O O La O La O O La O La O O Ti O O Ti O O Ti O O Ti O O Ti O O Ti O O Ti O O Ti O O Ti O O Ti O O Ti O O Ti O O Ti O O Ti O O Ti O O Ti O O Ti O O Ti O O Ti O O Ti O O Ti O O Ti O O Ti O O Ti O O Ti O O Ti O O Ti O O Ti O O Ti O O Ti O O Ti O O Ti O O Ti O O Ti O O Ti O O Ti O O Ti O O Ti O O Ti O O Ti O O Ti O O Ti O O Ti O O Ti O O Ti O O Ti O O Ti O O Ti O", "substrate_atoms": 90, "positions_from_the_learned_potential_A": [[3.92, 2.26, 6.79], [1.96, 1.13, 7.42], [0.0, 0.01, 8.96], [3.92, 2.26, 10.45], [1.96, 1.13, 11.12], [-0.0, 2.27, 12.89], [1.96, 1.13, 13.55], [0.0, 0.0, 15.04], [-0.0, 2.27, 16.53], [1.96, 1.13, 17.19], [0.15, 2.24, 18.92], [2.09, 1.16, 19.64], [0.73, 0.28, 21.67], [0.66, 2.6, 22.67], [2.67, 1.62, 23.71], [1.96, 5.66, 6.79], [3.92, 4.53, 7.42], [1.96, 3.4, 8.96], [1.96, 5.66, 10.45], [0.0, 4.53, 11.12], [1.96, 5.66, 12.89], [3.92, 4.53, 13.55], [1.96, 3.4, 15.04], [1.96, 5.66, 16.53], [3.92, 4.53, 17.19], [1.96, 5.68, 19.09], [3.89, 4.45, 19.68], [2.53, 2.96, 21.16], [2.65, 5.91, 22.9], [0.64, 4.91, 22.0], [3.92, 9.06, 6.79], [1.96, 7.92, 7.42], [0.0, 6.8, 8.96], [3.92, 9.06, 10.45], [1.96, 7.93, 11.12], [-0.0, 9.06, 12.89], [1.96, 7.93, 13.55], [-0.0, 6.8, 15.04], [-0.0, 9.06, 16.53], [1.96, 7.93, 17.19], [3.71, 9.1, 18.96], [1.73, 7.97, 19.67], [3.09, 7.73, 21.47], [3.37, 9.47, 23.02], [0.77, 7.27, 23.67], [1.96, 12.46, 6.79], [3.92, 11.32, 7.42], [1.96, 10.2, 8.96], [1.96, 12.46, 10.45], [0.0, 11.33, 11.12], [1.96, 12.46, 12.89], [-0.0, 11.33, 13.55], [1.96, 10.2, 15.04], [1.96, 12.46, 16.53], [-0.0, 11.33, 17.19], [1.81, 12.44, 18.93], [3.79, 11.35, 19.64], [1.25, 10.47, 21.66], [1.31, 12.8, 22.67], [3.23, 11.81, 23.71], [3.92, 15.86, 6.79], [1.96, 14.72, 7.42], [0.0, 13.6, 8.96], [3.92, 15.86, 10.45], [1.96, 14.73, 11.12], [-0.0, 15.86, 12.89], [1.96, 14.73, 13.55], [-0.0, 13.59, 15.04], [-0.0, 15.86, 16.53], [1.96, 14.73, 17.19], [3.92, 15.88, 19.09], [1.99, 14.65, 19.68], [3.36, 13.15, 21.16], [3.24, 16.11, 22.91], [1.32, 15.11, 22.0], [1.96, 19.25, 6.79], [3.92, 18.12, 7.42], [1.96, 17.0, 8.96], [1.96, 19.26, 10.45], [0.0, 18.13, 11.12], [1.96, 19.26, 12.89], [3.92, 18.12, 13.55], [1.96, 16.99, 15.04], [1.96, 19.26, 16.53], [3.92, 18.12, 17.19], [2.18, 19.29, 18.96], [0.23, 18.17, 19.67], [2.8, 17.92, 21.48], [2.51, 19.67, 23.03], [1.19, 17.46, 23.68], [0.98, 15.8, 44.41], [0.98, 17.41, 43.54], [2.94, 17.87, 43.71], [0.98, 19.36, 43.06], [2.94, 19.68, 43.01], [0.98, 16.47, 42.04], [2.94, 19.31, 40.99], [0.99, 16.02, 40.16], [2.94, 16.37, 40.05], [0.98, 17.84, 39.51], [2.95, 18.18, 39.39], [0.98, 14.96, 38.64], [2.94, 17.88, 37.49], [2.94, 19.76, 36.74], [2.94, 14.99, 36.62], [0.98, 16.45, 36.03], [2.95, 16.79, 35.91], [2.95, 18.66, 35.16], [2.94, 16.48, 34.01], [2.94, 18.36, 33.26], [0.98, 18.7, 33.14], [0.98, 15.06, 32.55], [2.95, 15.39, 32.42], [2.95, 17.27, 31.68], [2.94, 15.09, 30.53], [2.94, 16.97, 29.78], [0.98, 17.29, 29.64], [2.94, 18.76, 29.08], [0.98, 19.1, 28.97], [2.97, 15.87, 28.18], [1.03, 18.8, 27.06], [2.91, 15.42, 26.33], [1.05, 15.82, 26.14], [3.03, 17.25, 25.47], [0.97, 17.67, 25.47], [0.69, 19.65, 24.74], [2.94, 0.51, 44.41], [2.94, 2.12, 43.54], [0.98, 2.58, 43.71], [2.94, 4.06, 43.06], [0.97, 4.39, 43.01], [2.94, 1.18, 42.04], [0.98, 4.02, 40.99], [2.95, 0.72, 40.16], [0.98, 1.08, 40.05], [2.94, 2.55, 39.51], [0.98, 2.89, 39.39], [2.95, 20.06, 38.64], [0.98, 2.58, 37.49], [0.98, 4.46, 36.74], [0.98, 20.09, 36.62], [2.94, 1.16, 36.03], [0.98, 1.49, 35.91], [0.98, 3.37, 35.16], [0.98, 1.19, 34.01], [0.98, 3.07, 33.26], [2.94, 3.4, 33.14], [2.94, 20.16, 32.55], [0.98, 0.1, 32.42], [0.98, 1.98, 31.68], [0.98, 20.19, 30.53], [0.98, 1.68, 29.78], [2.89, 2.01, 29.66], [0.94, 3.48, 29.08], [2.85, 3.8, 28.99], [0.84, 0.58, 28.23], [2.85, 3.46, 27.08], [0.79, 0.24, 26.33], [2.75, 0.6, 26.27], [0.79, 2.08, 25.52], [2.69, 2.35, 25.45], [2.85, 4.15, 24.66], [0.98, 5.61, 44.41], [0.98, 7.22, 43.54], [2.94, 7.67, 43.71], [0.98, 9.16, 43.06], [2.94, 9.49, 43.01], [0.98, 6.28, 42.04], [2.94, 9.12, 40.99], [0.99, 5.82, 40.16], [2.94, 6.18, 40.05], [0.98, 7.65, 39.51], [2.95, 7.98, 39.39], [0.98, 4.76, 38.64], [2.94, 7.68, 37.49], [2.94, 9.56, 36.74], [2.94, 4.8, 36.62], [0.98, 6.26, 36.03], [2.95, 6.59, 35.91], [2.95, 8.47, 35.16], [2.94, 6.29, 34.01], [2.94, 8.17, 33.26], [0.98, 8.5, 33.14], [0.98, 4.86, 32.55], [2.95, 5.2, 32.42], [2.95, 7.08, 31.68], [2.94, 4.9, 30.53], [2.94, 6.78, 29.78], [0.97, 7.1, 29.64], [2.94, 8.57, 29.08], [0.93, 8.91, 28.97], [2.9, 5.68, 28.18], [0.95, 8.6, 27.05], [3.0, 5.23, 26.33], [0.91, 5.63, 26.14], [2.86, 7.06, 25.46], [1.0, 7.49, 25.46], [1.26, 9.46, 24.74], [2.94, 10.71, 44.41], [2.94, 12.31, 43.54], [0.98, 12.77, 43.71], [2.94, 14.26, 43.06], [0.97, 14.59, 43.01], [2.94, 11.37, 42.04], [0.98, 14.21, 40.99], [2.95, 10.92, 40.16], [0.98, 11.28, 40.05], [2.94, 12.75, 39.51], [0.98, 13.08, 39.39], [2.95, 9.86, 38.64], [0.98, 12.78, 37.49], [0.98, 14.66, 36.74], [0.98, 9.89, 36.62], [2.94, 11.35, 36.03], [0.98, 11.69, 35.91], [0.98, 13.57, 35.16], [0.98, 11.39, 34.01], [0.98, 13.27, 33.26], [2.94, 13.6, 33.14], [2.94, 9.96, 32.55], [0.98, 10.29, 32.42], [0.98, 12.17, 31.68], [0.98, 9.99, 30.53], [0.98, 11.87, 29.78], [2.99, 12.21, 29.66], [1.02, 13.68, 29.09], [3.01, 14.0, 28.99], [1.09, 10.78, 28.23], [3.04, 13.65, 27.08], [1.25, 10.43, 26.34], [3.13, 10.78, 26.28], [1.18, 12.27, 25.53], [3.21, 12.54, 25.45], [3.03, 14.34, 24.67]], "relaxed_positions_A": [[3.92, 2.26, 6.79], [1.96, 1.13, 7.42], [0.0, 0.01, 8.96], [3.92, 2.26, 10.45], [1.96, 1.13, 11.12], [0.0, 2.27, 12.89], [1.96, 1.13, 13.55], [0.0, 0.0, 15.04], [0.0, 2.27, 16.53], [1.96, 1.13, 17.19], [0.16, 2.24, 18.94], [2.1, 1.16, 19.65], [0.71, 0.26, 21.69], [0.67, 2.6, 22.7], [2.66, 1.62, 23.74], [1.96, 5.66, 6.79], [3.92, 4.53, 7.42], [1.96, 3.4, 8.96], [1.96, 5.66, 10.45], [0.0, 4.53, 11.12], [1.96, 5.66, 12.89], [3.92, 4.53, 13.55], [1.96, 3.4, 15.04], [1.96, 5.66, 16.53], [3.92, 4.53, 17.19], [1.97, 5.68, 19.12], [3.91, 4.46, 19.69], [2.52, 2.96, 21.17], [2.67, 5.9, 22.92], [0.66, 4.91, 22.03], [3.92, 9.06, 6.79], [1.96, 7.92, 7.42], [0.0, 6.8, 8.96], [3.92, 9.06, 10.45], [1.96, 7.93, 11.12], [0.0, 9.06, 12.89], [1.96, 7.93, 13.55], [0.0, 6.8, 15.04], [0.0, 9.06, 16.53], [1.96, 7.93, 17.19], [3.71, 9.1, 18.97], [1.73, 7.98, 19.68], [3.12, 7.72, 21.48], [3.34, 9.47, 23.03], [0.8, 7.27, 23.69], [1.96, 12.46, 6.79], [3.92, 11.32, 7.42], [1.96, 10.2, 8.96], [1.96, 12.46, 10.45], [0.0, 11.33, 11.12], [1.96, 12.46, 12.89], [0.0, 11.33, 13.55], [1.96, 10.2, 15.04], [1.96, 12.46, 16.53], [0.0, 11.33, 17.19], [1.81, 12.44, 18.94], [3.79, 11.35, 19.65], [1.26, 10.45, 21.69], [1.3, 12.8, 22.7], [3.22, 11.82, 23.74], [3.92, 15.86, 6.79], [1.96, 14.72, 7.42], [0.0, 13.6, 8.96], [3.92, 15.86, 10.45], [1.96, 14.73, 11.12], [0.0, 15.86, 12.89], [1.96, 14.73, 13.55], [0.0, 13.59, 15.04], [0.0, 15.86, 16.53], [1.96, 14.73, 17.19], [3.92, 15.88, 19.12], [1.98, 14.65, 19.69], [3.37, 13.16, 21.17], [3.21, 16.1, 22.92], [1.3, 15.1, 22.03], [1.96, 19.25, 6.79], [3.92, 18.12, 7.42], [1.96, 17.0, 8.96], [1.96, 19.26, 10.45], [0.0, 18.13, 11.12], [1.96, 19.26, 12.89], [3.92, 18.12, 13.55], [1.96, 16.99, 15.04], [1.96, 19.26, 16.53], [3.92, 18.12, 17.19], [2.17, 19.3, 18.97], [0.23, 18.17, 19.68], [2.77, 17.92, 21.48], [2.55, 19.66, 23.03], [1.16, 17.47, 23.69], [0.98, 15.78, 44.44], [0.98, 17.39, 43.57], [2.94, 17.84, 43.74], [0.98, 19.33, 43.1], [2.93, 19.66, 43.04], [0.98, 16.45, 42.08], [2.94, 19.29, 41.02], [0.99, 15.99, 40.2], [2.94, 16.35, 40.09], [0.98, 17.82, 39.55], [2.94, 18.15, 39.42], [0.98, 14.93, 38.67], [2.94, 17.85, 37.53], [2.94, 19.73, 36.78], [2.94, 14.97, 36.65], [0.98, 16.43, 36.07], [2.94, 16.76, 35.94], [2.94, 18.64, 35.19], [2.94, 16.46, 34.04], [2.94, 18.34, 33.3], [0.98, 18.67, 33.17], [0.98, 15.03, 32.59], [2.94, 15.37, 32.46], [2.94, 17.25, 31.71], [2.94, 15.07, 30.56], [2.94, 16.95, 29.81], [0.98, 17.27, 29.69], [2.94, 18.74, 29.11], [1.02, 19.08, 28.99], [2.97, 15.86, 28.22], [1.0, 18.79, 27.08], [2.91, 15.43, 26.35], [1.04, 15.83, 26.18], [3.02, 17.25, 25.48], [0.97, 17.68, 25.48], [0.73, 19.65, 24.77], [2.94, 0.49, 44.44], [2.94, 2.09, 43.57], [0.98, 2.55, 43.74], [2.94, 4.04, 43.1], [0.97, 4.37, 43.04], [2.94, 1.15, 42.08], [0.98, 3.99, 41.02], [2.95, 0.7, 40.2], [0.98, 1.06, 40.09], [2.94, 2.53, 39.55], [0.98, 2.86, 39.42], [2.94, 20.03, 38.67], [0.98, 2.56, 37.53], [0.98, 4.44, 36.78], [0.98, 20.06, 36.65], [2.94, 1.13, 36.07], [0.98, 1.47, 35.94], [0.98, 3.35, 35.19], [0.98, 1.17, 34.04], [0.98, 3.05, 33.3], [2.94, 3.38, 33.17], [2.94, 20.13, 32.59], [0.98, 0.07, 32.46], [0.98, 1.95, 31.71], [0.98, 20.16, 30.56], [0.98, 1.65, 29.81], [2.9, 1.99, 29.7], [0.94, 3.46, 29.12], [2.86, 3.78, 29.0], [0.88, 0.57, 28.27], [2.85, 3.46, 27.11], [0.73, 0.24, 26.36], [2.77, 0.59, 26.31], [0.79, 2.07, 25.55], [2.7, 2.35, 25.48], [2.86, 4.15, 24.69], [0.98, 5.58, 44.44], [0.98, 7.19, 43.57], [2.94, 7.65, 43.74], [0.98, 9.14, 43.1], [2.93, 9.46, 43.04], [0.98, 6.25, 42.08], [2.94, 9.09, 41.02], [0.99, 5.8, 40.2], [2.94, 6.15, 40.09], [0.98, 7.62, 39.55], [2.94, 7.96, 39.42], [0.98, 4.74, 38.67], [2.94, 7.66, 37.53], [2.94, 9.54, 36.78], [2.94, 4.77, 36.65], [0.98, 6.23, 36.07], [2.94, 6.57, 35.94], [2.94, 8.44, 35.19], [2.94, 6.26, 34.04], [2.94, 8.14, 33.3], [0.98, 8.48, 33.17], [0.98, 4.84, 32.59], [2.94, 5.17, 32.46], [2.94, 7.05, 31.71], [2.94, 4.87, 30.56], [2.94, 6.75, 29.81], [0.98, 7.08, 29.69], [2.95, 8.55, 29.11], [0.94, 8.88, 28.99], [2.91, 5.66, 28.22], [0.96, 8.59, 27.08], [2.98, 5.23, 26.35], [0.92, 5.63, 26.18], [2.87, 7.05, 25.48], [0.99, 7.48, 25.48], [1.23, 9.45, 24.77], [2.94, 10.68, 44.44], [2.94, 12.29, 43.57], [0.98, 12.75, 43.74], [2.94, 14.23, 43.1], [0.97, 14.56, 43.04], [2.94, 11.35, 42.08], [0.98, 14.19, 41.02], [2.95, 10.89, 40.2], [0.98, 11.25, 40.09], [2.94, 12.72, 39.55], [0.98, 13.06, 39.42], [2.94, 9.84, 38.67], [0.98, 12.76, 37.53], [0.98, 14.63, 36.78], [0.98, 9.87, 36.65], [2.94, 11.33, 36.07], [0.98, 11.66, 35.94], [0.98, 13.54, 35.19], [0.98, 11.36, 34.04], [0.98, 13.24, 33.3], [2.94, 13.57, 33.17], [2.94, 9.94, 32.59], [0.98, 10.27, 32.46], [0.98, 12.15, 31.71], [0.98, 9.97, 30.56], [0.98, 11.85, 29.81], [2.99, 12.19, 29.7], [1.02, 13.65, 29.12], [3.02, 13.97, 29.0], [1.09, 10.76, 28.27], [3.04, 13.65, 27.11], [1.23, 10.43, 26.36], [3.11, 10.78, 26.31], [1.17, 12.27, 25.55], [3.19, 12.54, 25.48], [3.03, 14.34, 24.69]], "largest_force_eV_per_A": 0.022}, "notes_on_the_results": {"warnings": ["The slab of TiO₂ carries a field, by which its levels are put 0.13 eV lower at the interface than in its middle. The values are less sure for that.", "The joined cell has rearranged, moving an atom of O in La₂O₃ by 1.5 Å, and another search could end elsewhere."]}, "run_times": ["structure search with the learned potential PET-MAD and D3 (234 atoms): 550 s on 16 vCPUs (AMD EPYC).", "r²SCAN+rVV10 potentials and edges of a bulk crystal in our DFT code, 2 runs (5 to 6 atoms): 6 to 7 s each on 16 vCPUs (AMD EPYC, Intel Xeon).", "HSE06 band edges of a bulk crystal in our DFT code, 2 runs (5 to 6 atoms): 7 to 8 s each on 16 vCPUs (AMD EPYC).", "r²SCAN+rVV10 relaxation of a slab in our DFT code, 3 runs (90 to 234 atoms): 142 to 1,285 s each on 16 vCPUs (AMD EPYC, Intel Xeon).", "r²SCAN+rVV10 single point of a slab in our DFT code (234 atoms): 430 s on 60 vCPUs (AMD EPYC).", "r²SCAN+rVV10 single point of a slab in our DFT code, 2 runs (90 to 144 atoms): 113 to 129 s each on 16 vCPUs (AMD EPYC, Intel Xeon)."]}